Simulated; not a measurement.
{"material": "C2/m CuAl(10-1) on F-43m ZnS(110)", "family": "metals on semiconductors and insulators", "design": {"substrate": "ZnS", "film": "CuAl", "fit": 1}, "method": "One abrupt interface between two stoichiometric slabs in vacuum, at 0 K, with the film strained to the substrate. Indices are on the axes of each space group's standard setting. Each crystal was relaxed beforehand in r²SCAN+rVV10 in VASP. The learned potential PET-MAD ranked its faces and endings, and with D3 chose the arrangement, and but for magnetic metals and some other magnets set the film's thinning and inner displacements and each slab's far face, which DFT holds as they are. r²SCAN+rVV10 in our DFT code (PAW, 480 eV, dipole correction) relaxed up to 6 Å on each side of the interface, and the same atoms of each slab alone, for up to three pairs of endings. The values are those of the pair with the highest work of separation less the cost of its two cuts, which is the potential's less what the bare slabs gain in DFT. Band edges are those of the unstrained bulk crystals in HSE06, plus any spin–orbit shift from r²SCAN in VASP, lined up by the atoms' potentials in each slab's middle, and followed to the interface along any field there.", "check_against_measurements": {"summary": "The barriers were compared with published measurements on 249 pairs, whatever face was measured and with a pair's two barriers related by its measured gap, and were 0.45 eV off for electrons and 0.53 for holes (root mean square), with the largest misses on wide gaps. Their differences between two substrates under one metal beat predicting none, though for electrons only narrowly without the gaps of over 5 eV, but those between two metals on one substrate didn't: they were 0.44 eV off against 0.38, though 70% of those measured at 0.2 eV or more had the right sign. The works were compared with those of 62 pairs, mostly from liquid drops on ceramics or glass and then raised by 28% (the median by which the solid metals' calculated surface energies exceed their liquids' measured surface tensions), and were 0.76 J/m² too high on average, most of all on nitrides, SiC and diamond, and their differences were worse than predicting none (1.04 against 0.54 J/m²). The dipole is unchecked. Where two metals' barriers were calculated to differ by 0.65 eV or more, the measured difference was typically a third of that, so a ranking of metals is the calculation's, and may not hold in real contacts. The 25 electron barriers that were calculated at 0.6 eV or less, with 1.5 eV or more for holes, were 0.5 eV too low on average. About a fifth of the library was added after this comparison: most of its magnets, ordered alloys and semimetals, every crystal of over 24 atoms, and those with Pr, Nd or a noble gas. Eleven electron barriers with those metals, seven of them Cr's, were then 0.77 eV off, or 0.43 without Cr on BN, which was 2.2 eV too low. Three more were stopped unfinished.", "properties": {"electron barrier": {"bar": "missed, with an error in a change of substrate of 0.63 eV, against a bar of 0.40 and 1.31 for predicting no change", "least_change_taken_as_resolved": "0.65 eV"}, "hole barrier": {"bar": "missed, with an error in a change of substrate of 0.80 eV, against a bar of 0.40 and 1.71 for predicting no change", "least_change_taken_as_resolved": "0.8 eV"}}, "failed": {"a barrier's change between two metals on one substrate": "an error of 0.44 eV, against a bar of 0.40 and 0.38 for predicting no change", "work of separation": "an error in a change of 1.04 J/m², against a bar of 0.45 and 0.54 for predicting no change"}}, "known_limit": "Against measurements of liquid metals on crystals with a gap, this method's works of separation did worse than predicting no change. They are those of ideal, clean faces, and can be many times the measured ones, above all on diamond, SiC and nitrides. Our DFT code often warns that a k-mesh, which is shifted off Γ, lacks the crystal's symmetry. For 107 bulk crystals with that warning, the HSE06 gaps were within 0.1 eV of VASP's. Its effect on the slabs is untested.", "warnings": ["Nothing tests how far the two crystals would react in time, or whether this interface could be grown. Other faces, endings or oxygen contents can give very different values."], "caution": "Some of these results are doubtful; see the notes after them.", "substrate": {"formula": "ZnS", "space_group": "F-43m", "lattice_lengths_A": [5.37, 5.37, 5.37], "face": "(110)", "cells_in_the_ending": 1, "outer_planes_before_relaxing": "ZnS, ZnS at 1.9 Å", "on_the_relaxed_bare_face": "each element's outermost atom lies at a depth of 0.0 Å for S and 0.6 Å for Zn", "hse06_gap_eV": 3.4, "r2scan_rvv10_gap_without_spin_orbit_coupling_eV": 2.7, "spin_orbit_coupling_included": true, "bare_ionisation_energy_eV": 6.79, "bare_electron_affinity_eV": 3.39}, "film": {"formula": "CuAl", "space_group": "C2/m", "lattice_lengths_A": [11.932, 4.062, 6.834], "face": "(10-1)", "cells_in_the_ending": 1, "outer_planes_before_relaxing": "Al, CuAl at 0.9 Å, Al at 1.3 Å, Cu₃Al at 2.1 Å", "on_the_relaxed_bare_face": "each element's outermost atom lies at a depth of 0.0 Å for Al and 0.8 Å for Cu", "note": "The lattice lengths are the unstrained crystal's, and the bare levels the strained film's.", "bare_work_function_eV": 4.36}, "fit": "3 cells of CuAl(10-1) on 6 of ZnS(110), with [111] along [001], in 122.4 Å² and 240 atoms; the film is strained by +4.1% and −1.6% in the plane and −0.5% along its normal", "values": {"electron_barrier_eV": 1.39, "hole_barrier_eV": 2.01, "work_of_separation_J_per_m2": 0.96, "shortest_distance_across_A": 2.27, "interface_dipole_eV": -0.42}, "standard_errors": {"work_of_separation_J_per_m2": 0.02, "electron_barrier_eV": 0.02, "hole_barrier_eV": 0.02, "interface_dipole_eV": 0.08, "shortest_distance_across_A": 0.01}, "definitions": {"electron_barrier_eV": "The substrate's conduction edge less the Fermi level.", "hole_barrier_eV": "The Fermi level less the substrate's valence edge.", "work_of_separation_J_per_m2": "The energy to part the interface into two relaxed slabs, with the film still strained.", "shortest_distance_across_A": "The shortest distance between an atom of the substrate and one of the film.", "interface_dipole_eV": "How far joining raises the film's levels against the substrate's, from where a common vacuum level puts them.", "standard_errors": "Rough allowances for tied endings, a field in a slab, charge in r²SCAN's bands or a semimetal's gap on the k-mesh. They aren't statistical, and leave out the method's own error."}, "search": ["the learned potential PET-MAD, with D3's dispersion, relaxed 48 placings of 3 pairs of endings, and has a work of separation of 1.10 J/m² for this one", "ZnS ends, before relaxing and in one cell of its face, in ZnS, ZnS at 1.9 Å", "CuAl ends, before relaxing and in one cell of its face, in Al, CuAl at 0.9 Å, Al at 1.3 Å, Cu₃Al at 2.1 Å"], "other_endings": ["in the same DFT with CuAl ending in CuAl, Al at 0.5 Å, Cu₃Al at 1.3 Å, Al at 2.1 Å, which ranks 0.01 J/m² behind: electron barrier 1.42 eV, hole barrier 1.98 eV, dipole −0.25 eV and work of separation 0.93 J/m², with a bare work function of 4.56 eV for CuAl and Cu–S nearest across (its joined cell's furthest atom, of Zn, moved 1.18 Å)", "in the same DFT with CuAl ending in Cu, Al at 0.3 Å, Cu₃Al at 1.1 Å, Al at 1.9 Å, which ranks 0.11 J/m² behind: electron barrier 1.37 eV, hole barrier 2.03 eV, dipole −0.32 eV and work of separation 0.87 J/m², with a bare work function of 4.43 eV for CuAl and Cu–S nearest across (its joined cell's furthest atom, of Al, moved 0.59 Å)", "another pair of endings ties with the first, in this ranking or in the potential's alone, so its values could have come first"], "bonding": "shortest distance across 2.27 Å (Al–S, the film's atom first); contacts within 1.17 times their covalent radii and 0.7 Å of both atoms' shortest: Al–S 4.9 per nm² at 2.27–2.47 Å, Cu–S 1.6 per nm² at 2.32–2.37 Å, Al–Zn 5.7 per nm² at 2.44–2.76 Å, Cu–Zn 4.1 per nm² at 2.56–2.78 Å", "structure": {"cell_A": [[0.0, 10.741, 0.0], [-11.392, -5.37, 0.0], [0.0, 0.0, 44.8]], "symbols": "Zn S Zn S Zn S Zn S Zn S Zn S Zn S Zn S Zn S Zn S Zn S Zn S Zn S Zn S Zn S Zn S Zn S Zn S Zn S Zn S Zn S Zn S Zn S Zn S Zn S Zn S Zn S Zn S Zn S Zn S Zn S Zn S Zn S Zn S Zn S Zn S Zn S Zn S Zn S Zn S Zn S Zn S Zn S Zn S Zn S Zn S Zn S Zn S Zn S Zn S Zn S Zn S Zn S Zn S Zn S Zn S Zn S Zn S Zn S Zn S Cu Al Cu Cu Al Cu Al Cu Al Al Cu Al Cu Cu Al Cu Al Cu Al Al Cu Al Cu Cu Al Cu Al Cu Al Al Cu Al Cu Cu Al Cu Al Cu Al Al Cu Al Cu Cu Al Cu Al Cu Al Al Cu Al Cu Cu Al Cu Al Cu Al Al Cu Al Cu Cu Al Cu Al Cu Al Al Cu Al Cu Cu Al Cu Al Cu Al Al Cu Al Cu Cu Al Cu Al Cu Al Al Cu Al Cu Cu Al Cu Al Cu Al Al Cu Al Cu Cu Al Cu Al Cu Al Al Cu Al Cu Cu Al Cu Al Cu Al Al", "substrate_atoms": 120, "positions_from_the_learned_potential_A": [[-5.7, 3.07, 7.24], [-3.8, 4.12, 6.68], [-7.59, -0.0, 8.62], [-5.7, 1.34, 8.72], [-5.7, 2.7, 10.63], [-7.59, 4.05, 10.58], [-3.8, 5.37, 12.5], [-5.7, 1.34, 12.5], [-5.7, 2.69, 14.39], [-3.8, 4.03, 14.39], [-7.6, -0.0, 16.29], [-5.7, 1.34, 16.29], [-5.7, 2.69, 18.19], [-7.6, 4.03, 18.19], [-7.62, 0.03, 20.06], [-5.74, 1.37, 20.1], [-5.81, 2.6, 22.06], [-7.6, 4.05, 22.15], [-7.18, -0.67, 24.06], [-5.78, 1.23, 23.98], [-5.7, -2.3, 7.24], [-3.8, -1.25, 6.68], [-7.59, 5.37, 8.62], [-5.7, 6.71, 8.72], [-5.7, -2.67, 10.63], [-7.59, -1.32, 10.58], [-3.8, -0.0, 12.5], [-5.7, 6.71, 12.5], [-5.7, -2.69, 14.39], [-3.8, -1.34, 14.39], [-7.6, 5.37, 16.29], [-5.7, 6.71, 16.29], [-5.7, -2.69, 18.19], [-7.6, -1.34, 18.19], [-7.6, 5.32, 20.15], [-5.68, 6.62, 20.02], [-5.66, 8.04, 21.79], [-7.57, -1.38, 21.89], [-7.4, 5.05, 24.32], [-5.68, 6.66, 23.67], [-1.9, 3.07, 7.24], [-0.0, 4.12, 6.68], [-3.8, -0.0, 8.62], [-1.9, 1.34, 8.72], [-1.9, 2.7, 10.63], [-3.8, 4.05, 10.58], [-0.0, 5.37, 12.5], [-1.9, 1.34, 12.5], [-1.9, 2.69, 14.39], [-0.0, 4.03, 14.39], [-3.8, -0.0, 16.29], [-1.9, 1.34, 16.29], [-1.9, 2.69, 18.19], [-3.8, 4.03, 18.19], [-3.82, 0.06, 20.03], [-1.89, 1.35, 20.07], [-1.86, 2.59, 22.03], [-3.83, 3.84, 21.96], [-3.8, -0.24, 24.0], [-1.92, 1.22, 23.89], [-1.9, 8.44, 7.24], [-0.0, 9.49, 6.68], [-3.8, 5.37, 8.62], [-1.9, 6.71, 8.72], [-1.9, 8.07, 10.63], [-3.8, -1.32, 10.58], [-0.0, -0.0, 12.5], [-1.9, 6.71, 12.5], [-1.9, 8.06, 14.39], [-0.0, 9.4, 14.39], [-3.8, 5.37, 16.29], [-1.9, 6.71, 16.29], [-1.9, 8.06, 18.19], [-3.8, -1.34, 18.19], [-3.77, 5.32, 20.12], [-1.89, 6.69, 20.05], [-1.88, 8.19, 21.82], [-3.83, -1.3, 21.89], [-3.93, 4.93, 23.94], [-2.17, 6.65, 23.52], [-9.5, -2.3, 7.24], [-7.6, -1.25, 6.68], [-11.39, 5.37, 8.62], [-9.49, -4.03, 8.72], [-9.49, -2.67, 10.63], [-11.39, -1.32, 10.58], [-7.6, -0.0, 12.5], [-9.49, -4.03, 12.5], [-9.49, -2.69, 14.39], [-7.6, -1.34, 14.39], [0.0, 0.0, 16.29], [-9.49, -4.03, 16.29], [-9.49, -2.69, 18.19], [0.0, 4.03, 18.19], [-11.39, -5.36, 20.1], [-9.48, -4.04, 20.13], [-9.46, -2.7, 22.01], [-11.38, -1.37, 21.97], [-11.39, 5.26, 24.32], [-9.18, -3.85, 24.11], [-9.5, 3.07, 7.24], [-7.6, 4.12, 6.68], [-11.39, -0.0, 8.62], [-9.49, 1.34, 8.72], [-9.49, 2.7, 10.63], [-11.39, 4.05, 10.58], [-7.6, 5.37, 12.5], [-9.49, 1.34, 12.5], [-9.49, 2.69, 14.39], [-7.6, 4.03, 14.39], [0.0, 5.37, 16.29], [-9.49, 1.34, 16.29], [-9.49, 2.69, 18.19], [0.0, 9.4, 18.19], [-11.38, -0.01, 20.08], [-9.51, 1.38, 20.13], [-9.54, 2.83, 21.92], [-0.01, 9.55, 22.11], [-0.24, 5.44, 23.77], [-10.0, 1.8, 23.98], [-4.73, 0.46, 38.12], [-3.74, 2.76, 37.62], [-6.15, 2.5, 37.39], [-5.15, 4.79, 37.12], [-7.1, 0.28, 37.46], [-7.95, -1.86, 36.85], [-6.54, 6.86, 36.54], [-5.54, -1.52, 36.3], [-4.62, 0.76, 35.8], [-5.75, 3.34, 35.16], [-8.53, -3.22, 34.87], [-7.46, -0.7, 34.69], [-6.1, -2.85, 34.05], [-5.13, -0.59, 33.82], [-7.03, 5.69, 33.93], [-4.12, 1.73, 33.63], [-2.74, -0.37, 33.07], [-1.72, 2.05, 32.76], [-4.52, 6.23, 32.56], [-5.69, -1.99, 31.79], [-4.7, 0.4, 31.58], [-3.68, 2.82, 31.28], [-2.29, 0.72, 30.65], [-5.1, 4.8, 30.52], [-3.2, -1.46, 30.49], [-4.11, 7.1, 30.36], [-6.55, 6.78, 29.71], [-5.52, -1.52, 29.45], [-4.52, 0.88, 29.21], [-1.89, 1.67, 28.44], [-8.49, -3.17, 28.1], [-7.43, -0.68, 27.97], [-6.13, -2.84, 27.32], [-5.1, -0.52, 27.2], [-7.02, 5.69, 27.1], [-4.08, 1.76, 27.04], [-2.71, -0.37, 26.6], [-1.69, 1.99, 26.05], [-4.58, 6.27, 25.97], [-5.31, -2.13, 25.14], [-8.53, 2.25, 38.12], [-7.54, 4.55, 37.62], [-9.95, 4.29, 37.39], [-8.95, -4.17, 37.12], [-10.89, 2.07, 37.46], [-0.36, 5.3, 36.85], [-10.34, -2.09, 36.54], [-9.34, 0.27, 36.3], [-8.41, 2.55, 35.8], [-9.54, 5.13, 35.16], [-0.93, 3.94, 34.87], [-11.26, 1.09, 34.69], [-9.9, -1.06, 34.05], [-8.93, 1.2, 33.82], [-10.82, -3.26, 33.93], [-7.92, 3.52, 33.63], [-6.54, 1.42, 33.07], [-5.52, 3.84, 32.76], [-8.32, -2.72, 32.56], [-9.49, -0.2, 31.79], [-8.5, 2.19, 31.58], [-7.48, 4.61, 31.28], [-6.1, 2.53, 30.62], [-8.9, -4.14, 30.48], [-7.0, 0.34, 30.5], [-7.92, -1.85, 30.34], [-10.34, -2.19, 29.72], [-9.3, 0.31, 29.45], [-8.26, 2.72, 29.17], [-5.61, 3.39, 28.36], [-0.9, 4.01, 28.24], [-11.23, 1.01, 27.83], [-9.84, -1.1, 27.39], [-8.82, 1.28, 27.24], [-10.78, -3.3, 27.04], [-7.91, 3.51, 26.82], [-6.5, 1.46, 26.26], [-5.52, 3.93, 25.96], [-8.19, -2.41, 25.69], [-9.39, 0.01, 25.27], [-0.93, 9.41, 38.12], [-11.34, -4.4, 37.62], [-2.35, 0.71, 37.39], [-1.35, 3.0, 37.12], [-3.3, -1.51, 37.46], [-4.16, 7.09, 36.85], [-2.74, 5.07, 36.54], [-1.74, 7.43, 36.3], [-0.82, 9.71, 35.8], [-1.95, 1.55, 35.16], [-4.73, 5.73, 34.87], [-3.67, 8.25, 34.69], [-2.3, 6.1, 34.05], [-1.33, 8.36, 33.82], [-3.23, 3.9, 33.93], [-0.32, -0.06, 33.63], [-10.34, 3.21, 33.07], [-9.32, 5.63, 32.76], [-0.73, 4.44, 32.56], [-1.89, 6.97, 31.79], [-0.9, 9.35, 31.58], [-11.27, -4.34, 31.28], [-9.89, 4.31, 30.62], [-1.31, 3.03, 30.49], [-10.78, 2.14, 30.44], [-0.32, 5.33, 30.35], [-2.75, 4.98, 29.69], [-1.69, 7.44, 29.44], [-0.71, 9.84, 29.17], [-9.47, 5.2, 28.38], [-4.7, 5.72, 28.28], [-3.69, 8.15, 27.96], [-2.29, 6.1, 27.33], [-1.24, 8.36, 27.18], [-3.16, 3.96, 26.69], [-0.24, 10.58, 26.9], [-10.33, 3.03, 26.06], [-9.38, 5.38, 25.91], [-0.52, 4.26, 25.87], [-2.65, 7.97, 25.29]], "relaxed_positions_A": [[-5.7, 3.07, 7.24], [-3.8, 4.12, 6.68], [-7.59, -0.0, 8.62], [-5.7, 1.34, 8.72], [-5.7, 2.7, 10.63], [-7.59, 4.05, 10.58], [-3.8, 5.37, 12.5], [-5.7, 1.34, 12.5], [-5.7, 2.69, 14.39], [-3.8, 4.03, 14.39], [-7.6, 0.0, 16.29], [-5.7, 1.34, 16.29], [-5.7, 2.69, 18.19], [-7.6, 4.03, 18.19], [-7.62, 0.04, 20.06], [-5.74, 1.36, 20.09], [-5.81, 2.59, 22.06], [-7.61, 4.06, 22.16], [-7.19, -0.68, 24.03], [-5.8, 1.21, 23.94], [-5.7, -2.3, 7.24], [-3.8, -1.25, 6.68], [-7.59, 5.37, 8.62], [-5.7, 6.71, 8.72], [-5.7, -2.67, 10.63], [-7.59, -1.32, 10.58], [-3.8, 0.0, 12.5], [-5.7, 6.71, 12.5], [-5.7, -2.69, 14.39], [-3.8, -1.34, 14.39], [-7.6, 5.37, 16.29], [-5.7, 6.71, 16.29], [-5.7, -2.69, 18.19], [-7.6, -1.34, 18.19], [-7.6, 5.32, 20.16], [-5.68, 6.6, 19.98], [-5.67, 8.03, 21.74], [-7.58, -1.4, 21.86], [-7.39, 5.09, 24.34], [-5.7, 6.66, 23.61], [-1.9, 3.07, 7.24], [-0.0, 4.12, 6.68], [-3.8, -0.0, 8.62], [-1.9, 1.34, 8.72], [-1.9, 2.7, 10.63], [-3.8, 4.05, 10.58], [0.0, 5.37, 12.5], [-1.9, 1.34, 12.5], [-1.9, 2.69, 14.39], [0.0, 4.03, 14.39], [-3.8, 0.0, 16.29], [-1.9, 1.34, 16.29], [-1.9, 2.69, 18.19], [-3.8, 4.03, 18.19], [-3.82, 0.07, 20.03], [-1.89, 1.35, 20.07], [-1.88, 2.58, 22.04], [-3.83, 3.85, 21.98], [-3.85, -0.28, 23.96], [-1.96, 1.18, 23.87], [-1.9, 8.44, 7.24], [-0.0, 9.49, 6.68], [-3.8, 5.37, 8.62], [-1.9, 6.71, 8.72], [-1.9, 8.07, 10.63], [-3.8, -1.32, 10.58], [0.0, 0.0, 12.5], [-1.9, 6.71, 12.5], [-1.9, 8.06, 14.39], [0.0, 9.4, 14.39], [-3.8, 5.37, 16.29], [-1.9, 6.71, 16.29], [-1.9, 8.06, 18.19], [-3.8, -1.34, 18.19], [-3.76, 5.31, 20.14], [-1.88, 6.69, 20.05], [-1.88, 8.2, 21.8], [-3.84, -1.32, 21.85], [-3.97, 5.0, 23.93], [-2.16, 6.64, 23.5], [-9.5, -2.3, 7.24], [-7.6, -1.25, 6.68], [-11.39, 5.37, 8.62], [-9.49, -4.03, 8.72], [-9.49, -2.67, 10.63], [-11.39, -1.32, 10.58], [-7.6, 0.0, 12.5], [-9.49, -4.03, 12.5], [-9.49, -2.69, 14.39], [-7.6, -1.34, 14.39], [0.0, 0.0, 16.29], [-9.49, -4.03, 16.29], [-9.49, -2.69, 18.19], [0.0, 4.03, 18.19], [-11.4, -5.37, 20.11], [-9.48, -4.05, 20.11], [-9.46, -2.71, 22.01], [-11.38, -1.39, 21.99], [-11.39, 5.34, 24.35], [-9.18, -3.82, 24.13], [-9.5, 3.07, 7.24], [-7.6, 4.12, 6.68], [-11.39, -0.0, 8.62], [-9.49, 1.34, 8.72], [-9.49, 2.7, 10.63], [-11.39, 4.05, 10.58], [-7.6, 5.37, 12.5], [-9.49, 1.34, 12.5], [-9.49, 2.69, 14.39], [-7.6, 4.03, 14.39], [0.0, 5.37, 16.29], [-9.49, 1.34, 16.29], [-9.49, 2.69, 18.19], [0.0, 9.4, 18.19], [-11.38, -0.02, 20.1], [-9.52, 1.38, 20.14], [-9.54, 2.82, 21.96], [-0.01, 9.56, 22.11], [-0.24, 5.43, 23.8], [-10.02, 1.83, 24.03], [-4.72, 0.48, 38.2], [-3.73, 2.78, 37.7], [-6.14, 2.51, 37.47], [-5.14, 4.8, 37.2], [-7.08, 0.29, 37.54], [-7.94, -1.85, 36.93], [-6.53, 6.88, 36.62], [-5.53, -1.5, 36.38], [-4.61, 0.77, 35.88], [-5.73, 3.35, 35.24], [-8.51, -3.21, 34.95], [-7.45, -0.69, 34.77], [-6.09, -2.84, 34.13], [-5.12, -0.57, 33.9], [-7.02, 5.71, 34.01], [-4.11, 1.74, 33.71], [-2.73, -0.35, 33.15], [-1.71, 2.06, 32.84], [-4.51, 6.24, 32.64], [-5.68, -1.97, 31.87], [-4.69, 0.41, 31.66], [-3.67, 2.83, 31.36], [-2.27, 0.74, 30.71], [-5.09, 4.82, 30.59], [-3.19, -1.44, 30.54], [-4.11, 7.12, 30.43], [-6.55, 6.81, 29.76], [-5.52, -1.51, 29.5], [-4.5, 0.88, 29.27], [-1.91, 1.71, 28.46], [-8.5, -3.17, 28.16], [-7.42, -0.66, 28.02], [-6.14, -2.81, 27.32], [-5.09, -0.5, 27.25], [-7.01, 5.7, 27.14], [-4.09, 1.78, 27.09], [-2.73, -0.35, 26.61], [-1.69, 1.97, 26.03], [-4.57, 6.27, 26.06], [-5.31, -2.16, 25.12], [-8.52, 2.27, 38.2], [-7.53, 4.57, 37.7], [-9.93, 4.3, 37.47], [-8.94, -4.15, 37.2], [-10.88, 2.08, 37.54], [-0.35, 5.31, 36.93], [-10.33, -2.07, 36.62], [-9.32, 0.29, 36.38], [-8.4, 2.56, 35.88], [-9.53, 5.14, 35.24], [-0.92, 3.95, 34.95], [-11.25, 1.1, 34.77], [-9.89, -1.05, 34.13], [-8.91, 1.22, 33.9], [-10.81, -3.24, 34.01], [-7.91, 3.53, 33.71], [-6.53, 1.44, 33.15], [-5.51, 3.85, 32.84], [-8.31, -2.71, 32.64], [-9.48, -0.18, 31.87], [-8.49, 2.2, 31.66], [-7.46, 4.62, 31.36], [-6.08, 2.54, 30.7], [-8.89, -4.12, 30.55], [-6.99, 0.35, 30.56], [-7.92, -1.84, 30.42], [-10.32, -2.17, 29.76], [-9.29, 0.31, 29.49], [-8.24, 2.74, 29.23], [-5.59, 3.4, 28.42], [-0.88, 4.06, 28.33], [-11.23, 1.02, 27.88], [-9.83, -1.1, 27.41], [-8.79, 1.3, 27.3], [-10.82, -3.28, 27.1], [-7.89, 3.52, 26.86], [-6.44, 1.49, 26.24], [-5.5, 3.94, 26.0], [-8.19, -2.38, 25.72], [-9.33, 0.07, 25.32], [-0.92, 9.43, 38.2], [-11.32, -4.38, 37.7], [-2.34, 0.72, 37.47], [-1.34, 3.01, 37.2], [-3.29, -1.5, 37.54], [-4.14, 7.1, 36.93], [-2.73, 5.09, 36.62], [-1.73, 7.45, 36.38], [-0.81, 9.72, 35.88], [-1.94, 1.56, 35.24], [-4.72, 5.74, 34.95], [-3.66, 8.26, 34.77], [-2.29, 6.11, 34.13], [-1.32, 8.38, 33.9], [-3.22, 3.92, 34.01], [-0.31, -0.05, 33.71], [-10.33, 3.23, 33.15], [-9.3, 5.64, 32.84], [-0.72, 4.45, 32.64], [-1.88, 6.98, 31.87], [-0.89, 9.36, 31.66], [-11.26, -4.33, 31.36], [-9.87, 4.34, 30.67], [-1.3, 3.04, 30.55], [-10.77, 2.15, 30.52], [-0.3, 5.35, 30.45], [-2.73, 5.0, 29.76], [-1.68, 7.44, 29.49], [-0.7, 9.84, 29.21], [-9.48, 5.22, 28.41], [-4.69, 5.73, 28.37], [-3.69, 8.17, 28.02], [-2.29, 6.12, 27.36], [-1.24, 8.38, 27.22], [-3.13, 3.96, 26.69], [-0.27, 10.6, 26.92], [-10.31, 3.05, 26.11], [-9.38, 5.39, 25.93], [-0.52, 4.25, 25.92], [-2.63, 7.9, 25.32]], "largest_force_eV_per_A": 0.066}, "notes_on_the_results": {"warnings": ["The joined cell has rearranged, moving an atom of Al in CuAl by 1.2 Å, and another search could end elsewhere.", "Alone, the slab of CuAl has rearranged, moving an atom of Al by 1.3 Å, much as in the joined cell. Its bare levels are that slab's, and the work is measured against it."]}, "run_times": ["structure search with the learned potential PET-MAD and D3 (240 atoms): 899 s on 16 vCPUs (AMD EPYC).", "r²SCAN+rVV10 potentials and edges of a bulk crystal in our DFT code (2 atoms): 4 s on 16 vCPUs (AMD EPYC).", "HSE06 band edges of a bulk crystal in our DFT code (2 atoms): 9 s on 16 vCPUs (Intel Xeon).", "r²SCAN+rVV10 relaxation of a slab in our DFT code, 7 runs (120 to 240 atoms): 56 to 937 s each on 16 vCPUs (AMD EPYC).", "r²SCAN+rVV10 single point of a slab in our DFT code, 3 runs (240 atoms): 388 to 751 s each on 60 vCPUs (AMD EPYC, Intel Xeon).", "r²SCAN+rVV10 single point of a slab in our DFT code, 4 runs (120 atoms): 199 to 340 s each on 16 vCPUs (AMD EPYC, Intel Xeon)."]}